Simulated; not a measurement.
{"reaction": "GaF3 + SiH3N(CH3)2 → Ga(N(CH3)2)F2 + SiH3F", "what": "Exchange of ligands in the gas: F on Ga changes places with N(CH3)2 on the Si of SiH3N(CH3)2.", "about": "One reaction of two uncharged molecules in the gas. The first is a precursor for atomic layer or chemical vapour deposition, a fragment of one or the product of its earlier exchanges, and the other a co-reactant, etchant, by-product or radical that it may meet. Such reactions run where doses overlap, and are only analogues of those on a surface. The reaction was listed by rule, so the same pair may react faster in another way, and its molecules may never have been made. Each is taken as a monomer, though some, such as BH3 and many of Al's, dimerise. Formulas show which atoms are joined, and no multiple bonds.", "method": {"program": "PySCF 2.15.1, in Gaussian basis sets with density fitting. Elements beyond Kr have scalar-relativistic core potentials, and lighter ones no relativity.", "search": "The learned potential OrbMol-v2 searched each molecule's shapes, conformers and spins. It sought the path from random guesses with the bonds half made, and by drawing the free molecules together, and followed each saddle down on both sides. Isomers of one complex are taken to interconvert freely.", "structures": "The lowest few forms of each molecule and the lowest path's saddles were relaxed in ωB97X-D3(BJ), in def2-TZVP with def2-SVP on C and H. So were that path's intermediates, and the reactants' complex and the deepest one where the potential binds them by over 34 kJ/mol, in one whole spin. That functional also gave the harmonic vibrations (by finite differences), the dipoles, the Mayer bond orders and the Hirshfeld charges, whose free atoms are spherical, spin-restricted Hartree–Fock ones.", "energies": "Single points on those structures in def2-TZVPD, with no counterpoise correction. ωB97M-V is the main method, and each molecule has the spin that is lowest in it. Open shells are unrestricted, and so is a singlet saddle, pair's complex or molecule with a partly filled d shell, where ωB97X-D3(BJ) finds that lower. Those states were tested for stability only in that functional, from which the others start. The d⁰ molecules of Cr, Ru and Os were tested too, unless a doubt says otherwise, but are taken as open shells only where all four functionals prefer that by 8 kJ/mol or more, since exact exchange favours it. Other singlet molecules are restricted and untested. r²SCAN has no exact exchange, and usually puts barriers too low. Spin–orbit coupling is left out, but for the levels of free O, OH and halogen atoms, which are from separate first-order PBE0 runs in our DFT code.", "CCSD(T)": "On restricted Hartree–Fock orbitals with a frozen core, in def2-TZVPP, plus MP2's change on going to def2-QZVPP. It isn't extrapolated to a complete basis. Transition metals' outer s and p shells, and the d shells of Ga to Br and In to I, are correlated in these valence bases with no counterpoise correction, which overbinds their saddles and complexes (by up to 26 kJ/mol, or 39%, in a few tests in MP2).", "thermal_terms": "Ideal gases at 1 bar, of rigid rotors with unscaled harmonic vibrations, each in one conformer. The entropy of modes under about 100 cm⁻¹ is damped by Grimme's formula. All the methods share these terms.", "rates": "Transition-state theory from the free reactants over each saddle, with Eckart's tunnelling. That is in series with their meeting, as hard spheres 5 Å across, and with the products' parting, by detailed balance with such a meeting (or for a single product, with its falling apart at kT/h). They're forward rates, in the limit of high pressure, with any complex in a steady state. An error of 10 kJ/mol changes one eightfold at 300 °C. The shared entropies' error can be tenfold too, and isn't in the spread."}, "known_errors": ["Against measurements on small molecules, ωB97M-V missed three of our five marks. Its reaction enthalpies are off by 7 kJ/mol on average (8%) in 27 cases with no transition metal, which passed, and by 20 (24%) in 14 with one, which missed. Its 16 rates of abstraction are off threefold on average, which passed. Its 12 other rates are off twentyfold, and their changes between like cases by 106%, which missed. The worst are its only two of transition metals: Ti(NMe2)4 with NH3 is ten million times too slow, for no known reason, and Fe(CO)4 with H2, which changes spin, 20,000 times too fast. Its 20 activation energies are off by 7 kJ/mol (42%), which missed. In that order CCSD(T), which lacks that Ti case, is off by 6%, 16%, elevenfold, eightfold and 21%. Four more cases have no calculated rate. Nearly all the rates are of silanes and germanes, and none is of Mo, W, Ru, Rh or Ir, nor of an exchange between centres, a silylation, an addition to an oxo or a transfer of O.", "In 47 random cases with a rate, most of them small, a separate search from other random starts gave one over ten times higher in 1 (2%), by 300,000 times, and over ten times lower in 2.", "DFT refines only the potential's lowest saddle for a stage, unless that fails. "], "molecules": {"GaF3": {"spin": "singlet", "reacting_bonds": ["Ga–F 1.73 Å, order 1.06"], "charges_e": ["Ga +0.83"], "dipole_D": 0.02, "symmetry_number": 6}, "SiH3N(CH3)2": {"spin": "singlet", "reacting_bonds": ["Si–N 1.72 Å, order 1.11"], "charges_e": ["Si +0.34"], "dipole_D": 1.06, "symmetry_number": 1}, "Ga(N(CH3)2)F2": {"spin": "singlet", "reacting_bonds": ["Ga–N 1.79 Å, order 1.23"], "charges_e": ["Ga +0.70"], "dipole_D": 3.3, "symmetry_number": 2}, "SiH3F": {"spin": "singlet", "reacting_bonds": ["Si–F 1.61 Å, order 1.06"], "charges_e": ["Si +0.43"], "dipole_D": 1.32, "symmetry_number": 3}}, "reaction_enthalpy_at_298_K_kJ_mol": {"ωB97M-V": -56.8, "PW6B95-D3(BJ)": -57.4, "PBE0-D3(BJ)": -54.3, "r²SCAN-D4": -57.5, "CCSD(T)": -64.4, "range": "10.1 kJ/mol, 17% of their mean size", "signs": "agree"}, "of_which_zero_point_kJ_mol": 0.6, "reaction_entropy_at_298_K_J_mol_K": -6.7, "ωB97M-V_reaction_free_energy_at_1_bar_kJ_mol": {"100 °C": -53.9, "200 °C": -52.8, "300 °C": -51.5, "400 °C": -50.2}, "paths": [{"whole_spin": "singlet", "tries": 64, "path": "The lowest found. A lower one may exist.", "stages": [{"no_barrier": "On the potential the free products can fall together into the reactants' complex with no barrier. ωB97X-D3(BJ) single points at 21 places on that approach, from +2 to -126 kJ/mol over those molecules in their lowest spins, show none over 4 kJ/mol, though one between two of them wouldn't show, and that functional and basis tend to bind more than ωB97M-V does."}], "lowest_complexes_found": [{"what": "the reactants' complex", "enthalpy_over_the_free_reactants_at_298_K_kJ_mol": {"ωB97M-V": -159.1, "PW6B95-D3(BJ)": -150.6, "PBE0-D3(BJ)": -152.8, "r²SCAN-D4": -161.4, "range": "10.8 kJ/mol, 7% of their mean size", "signs": "agree"}, "entropy_at_298_K_J_mol_K": -168.9, "parting": ["Ga–F 1.77 Å, order 0.92", "Si–N 1.80 Å, order 0.89"], "forming": ["Ga–N 2.03 Å, order 0.55", "Si–F 3.06 Å, order 0.04"], "charge_on_the_first_reactants_atoms_e": -0.36}]}], "rates": {"no_saddle": "The methods enter only by the reaction's free energy, so their agreement says nothing of the rate's error.", "°C": [100, 200, 300, 400], "log10_rate_constant_cm3_per_molecule_and_s": {"hard spheres": [-9.5, -9.4, -9.4, -9.4]}, "ωB97M-V_log10_chance_per_collision": [0.0, 0.0, 0.0, 0.0], "ωB97M-V_limited_at_300_°C_by": "the reactants' meeting, so this is only a ceiling, and the need to line up can make the real rate far lower"}, "run_times": ["search over shapes, conformers and spins, with the learned potential OrbMol-v2, 4 runs (4 to 13 atoms): 13 to 31 s each on 4 vCPUs (AMD EPYC, Intel Xeon).", "ωB97X-D3(BJ) relaxations and vibrations, and single points in four functionals, in PySCF, 3 runs (4 to 13 atoms): 30 to 245 s each on 4 vCPUs (AMD EPYC, Intel Xeon).", "ωB97X-D3(BJ) relaxations and vibrations, and single points in four functionals, in PySCF (12 atoms): 359 s on 8 vCPUs (AMD EPYC).", "search for a reaction's path, with the learned potential OrbMol-v2 (17 atoms): 343 s on 16 vCPUs (AMD EPYC).", "ωB97X-D3(BJ) single points along a path, in PySCF (17 atoms): 367 s on 8 vCPUs (AMD EPYC).", "ωB97X-D3(BJ) relaxation of a complex, its vibrations, and single points in four functionals, in PySCF (17 atoms): 1,454 s on 8 vCPUs (AMD EPYC).", "CCSD(T) in a triple-zeta basis, and MP2 in that and a quadruple-zeta one, in PySCF, 2 runs (4 to 5 atoms): 18 to 91 s each on 4 vCPUs (AMD EPYC, Intel Xeon).", "CCSD(T) in a triple-zeta basis, and MP2 in that and a quadruple-zeta one, in PySCF (13 atoms): 349 s on 8 vCPUs (AMD EPYC).", "CCSD(T) in a triple-zeta basis, and MP2 in that and a quadruple-zeta one, in PySCF (12 atoms): 639 s on 16 vCPUs (AMD EPYC)."]}